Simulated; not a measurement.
{"series": "Single impacts of Ar on graphite(0001), along the normal, aimed at point 2 of an evenly scattered sequence", "what_changes": "the impact's energy", "about": "These values are gathered from the members' own records, and the series may have further members that aren't given here. A pair of members is compared in the methods that have both. The methods disagree on it if two put it in opposite orders, each by more than any stated margin, and it's otherwise too close to tell if one is within that margin. Signs are counted likewise. A percentage is null where the mean size is within the margin. Agreement between methods doesn't show that they're right.", "quantities": [{"quantity": "the share of its energy that the projectile takes away, in %"}, {"quantity": "the projectile's greatest depth beneath the host's highest atom, in Å", "methods_and_checks": ["Each value is from one trajectory of a neutral atom into a slab at rest, by Born–Oppenheimer dynamics in VASP in the functional that is named. In r²SCAN this method passed our check against measured scattering and trapping of noble gases on graphite, which doesn't test damage or sputtering."]}, {"quantity": "the greatest kinetic energy of any of the slab's atoms, in eV", "methods_and_checks": ["Each value is from one trajectory of a neutral atom into a slab at rest, by Born–Oppenheimer dynamics in VASP in the functional that is named. In r²SCAN this method passed our check against measured scattering and trapping of noble gases on graphite, which doesn't test damage or sputtering."]}, {"quantity": "the potential energy at the step with the greatest force on the projectile, in eV", "methods_and_checks": ["Single points in VASP on structures from one r²SCAN trajectory for each member, counted from the slab at rest and the projectile far away. All the methods share those structures, and what an impact leaves is partly chance, so their agreement doesn't make a jump between members a trend. No such energy has been checked against a measurement."], "agreement": {"margin": 0.2, "all methods": {"on_each_pair's_order": {"agree": 21, "disagree": 0}}, "r²SCAN+rVV10 against r²SCAN": {"on_each_pair's_order": {"agree": 21, "disagree": 0}, "mean_difference": -0.193, "mean_absolute_difference_as_percent_of_the_mean_size": 0.8}, "PBEsol against r²SCAN": {"on_each_pair's_order": {"agree": 21, "disagree": 0}, "mean_difference": -1.23, "mean_absolute_difference_as_percent_of_the_mean_size": 5.4}, "RPBE against r²SCAN": {"on_each_pair's_order": {"agree": 21, "disagree": 0}, "mean_difference": 0.336, "mean_absolute_difference_as_percent_of_the_mean_size": 1.5}}}]}